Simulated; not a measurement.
{"series": "added HF, on a rearranged form of amorphous Al₂O₃ with F", "what_changes": "the coverage", "about": "These values are gathered from the members' own records, and the series may have further members that aren't given here. A pair of members is compared in the methods that have both. The methods disagree on it if two put it in opposite orders, each by more than any stated margin, and it's otherwise too close to tell if one is within that margin. Signs are counted likewise. A percentage is null where the mean size is within the margin. Agreement between methods doesn't show that they're right.", "quantities": [{"quantity": "the mean energy of HF(g) → HF(surface, split or whole), in eV", "methods_and_checks": ["r²SCAN+rVV10, on the lowest structures that a search on learned potentials and DFT's relaxations found. A mean or a change counts from the starting surface. RPBE, rev-vdW-DF2 and HSE06 are single points on the r²SCAN+rVV10 structures and lattice, and of those only rev-vdW-DF2 has dispersion. The cell keeps the untreated lattice, so a modified layer can be strained. Energies have no zero-point, thermal or spin–orbit terms, and none is a barrier. These values haven't been checked against measurements. The starting surface is a rearranged form, which a search with nothing added found below the surface as it was first made."], "members": [{"member": "0.9 per nm²", "note": "Back bonds broken in the cell: 1. Added atoms that lie beneath a neighbour, other than H on N, O or a halogen: 0. Still whole: 0 of the 1 HF.", "r²SCAN+rVV10": -1.71, "RPBE": -1.26, "rev-vdW-DF2": -1.53, "HSE06": -1.55}, {"member": "1.8 per nm²", "note": "Back bonds broken in the cell: 2. Added atoms that lie beneath a neighbour, other than H on N, O or a halogen: 1. Still whole: 0 of the 2 HF. Formed, and still on the surface: 1 H₂O (1 bonded to an atom of the surface).", "r²SCAN+rVV10": -1.62, "RPBE": -1.06, "rev-vdW-DF2": -1.42, "HSE06": -1.35}, {"member": "3.6 per nm²", "note": "Back bonds broken in the cell: 7. Added atoms that lie beneath a neighbour, other than H on N, O or a halogen: 1. Atoms other than H, N, O, S and halogens that lie over 1.2 Å from the starting places that they best match: 3 Al (up to 3.4 Å). Still whole: 0 of the 4 HF. New bonds among the surface's own atoms: 4 Al–O.", "r²SCAN+rVV10": -1.48, "RPBE": -0.89, "rev-vdW-DF2": -1.26, "HSE06": -1.25}, {"member": "5.4 per nm²", "note": "Back bonds broken in the cell: 7. Added atoms that lie beneath a neighbour, other than H on N, O or a halogen: 3. Atoms other than H, N, O, S and halogens that lie over 1.2 Å from the starting places that they best match: 3 Al (up to 3.4 Å). Still whole: 0 of the 6 HF. New bonds among the surface's own atoms: 4 Al–O. Formed, and still on the surface: 1 H₂O (1 bonded to an atom of the surface).", "r²SCAN+rVV10": -1.5, "RPBE": -0.78, "rev-vdW-DF2": -1.25, "HSE06": -1.2}, {"member": "7.2 per nm²", "note": "Back bonds broken in the cell: 11. Added atoms that lie beneath a neighbour, other than H on N, O or a halogen: 2. Atoms other than H, N, O, S and halogens that lie over 1.2 Å from the starting places that they best match: 5 Al (up to 2.7 Å; 1 lifted by over 1.5 Å, and at most 2.4). Still whole: 0 of the 8 HF. New bonds among the surface's own atoms: 4 Al–O. Formed, and still on the surface: 2 H₂O (2 bonded to an atom of the surface).", "r²SCAN+rVV10": -1.41, "RPBE": -0.81, "rev-vdW-DF2": -1.2, "HSE06": -1.16}], "agreement": {"margin": 0.03, "all methods": {"on_each_member's_sign": {"agree": 5, "disagree": 0}, "on_each_pair's_order": {"agree": 8, "disagree": 0, "too_close_to_tell": 2}}, "RPBE against r²SCAN+rVV10": {"on_each_member's_sign": {"agree": 5, "disagree": 0}, "on_each_pair's_order": {"agree": 8, "disagree": 0, "too_close_to_tell": 2}, "mean_difference": 0.584, "mean_absolute_difference_as_percent_of_the_mean_size": 37.8, "mean_absolute_difference_in_changes_between_members_as_percent_of_their_mean_size": 78.4}, "rev-vdW-DF2 against r²SCAN+rVV10": {"on_each_member's_sign": {"agree": 5, "disagree": 0}, "on_each_pair's_order": {"agree": 9, "disagree": 0, "too_close_to_tell": 1}, "mean_difference": 0.212, "mean_absolute_difference_as_percent_of_the_mean_size": 13.7, "mean_absolute_difference_in_changes_between_members_as_percent_of_their_mean_size": 21.6}, "HSE06 against r²SCAN+rVV10": {"on_each_member's_sign": {"agree": 5, "disagree": 0}, "on_each_pair's_order": {"agree": 9, "disagree": 0, "too_close_to_tell": 1}, "mean_difference": 0.242, "mean_absolute_difference_as_percent_of_the_mean_size": 15.7, "mean_absolute_difference_in_changes_between_members_as_percent_of_their_mean_size": 43.2}}}, {"quantity": "the rise of the vacuum level over the slab's inside, in eV", "methods_and_checks": ["r²SCAN+rVV10, on the lowest structures that a search on learned potentials and DFT's relaxations found. A mean or a change counts from the starting surface. RPBE, rev-vdW-DF2 and HSE06 are single points on the r²SCAN+rVV10 structures and lattice, and of those only rev-vdW-DF2 has dispersion. The cell keeps the untreated lattice, so a modified layer can be strained. Energies have no zero-point, thermal or spin–orbit terms, and none is a barrier. These values haven't been checked against measurements. The starting surface is a rearranged form, which a search with nothing added found below the surface as it was first made. A rebuilt layer's shift of levels depends on the structure that its search ended in, which all the methods share. In 76 such layers a second search moved it by a mean 22% (0.24 eV) in r²SCAN+rVV10, and by up to 2 eV, with a change of sign. It moved 78 plain overlayers' shifts by a mean 4%, and seven of those by 0.05 to 0.5 eV."], "members": [{"member": "0.9 per nm²", "r²SCAN+rVV10": 0.04, "RPBE": 0.04, "rev-vdW-DF2": 0.03, "HSE06": 0.04}, {"member": "1.8 per nm²", "r²SCAN+rVV10": -0.35, "RPBE": -0.33, "rev-vdW-DF2": -0.34, "HSE06": -0.34}, {"member": "3.6 per nm²", "r²SCAN+rVV10": -0.13, "RPBE": -0.12, "rev-vdW-DF2": -0.15, "HSE06": -0.11}, {"member": "5.4 per nm²", "r²SCAN+rVV10": -1.07, "RPBE": -1.01, "rev-vdW-DF2": -1.05, "HSE06": -1.05}, {"member": "7.2 per nm²", "r²SCAN+rVV10": -0.75, "RPBE": -0.71, "rev-vdW-DF2": -0.74, "HSE06": -0.73}], "agreement": {"margin": 0.03, "all methods": {"on_each_member's_sign": {"agree": 4, "disagree": 0, "too_close_to_tell": 1}, "on_each_pair's_order": {"agree": 10, "disagree": 0}}, "RPBE against r²SCAN+rVV10": {"on_each_member's_sign": {"agree": 5, "disagree": 0}, "on_each_pair's_order": {"agree": 10, "disagree": 0}, "mean_difference": 0.026, "mean_absolute_difference_as_percent_of_the_mean_size": 5.6, "mean_absolute_difference_in_changes_between_members_as_percent_of_their_mean_size": 5.3}, "rev-vdW-DF2 against r²SCAN+rVV10": {"on_each_member's_sign": {"agree": 4, "disagree": 0, "too_close_to_tell": 1}, "on_each_pair's_order": {"agree": 10, "disagree": 0}, "mean_difference": 0.002, "mean_absolute_difference_as_percent_of_the_mean_size": 3.0, "mean_absolute_difference_in_changes_between_members_as_percent_of_their_mean_size": 3.5}, "HSE06 against r²SCAN+rVV10": {"on_each_member's_sign": {"agree": 5, "disagree": 0}, "on_each_pair's_order": {"agree": 10, "disagree": 0}, "mean_difference": 0.014, "mean_absolute_difference_as_percent_of_the_mean_size": 3.0, "mean_absolute_difference_in_changes_between_members_as_percent_of_their_mean_size": 1.8}}}, {"quantity": "the energy to take off AlF₃(g), in eV", "methods_and_checks": ["r²SCAN+rVV10. Each value is one local removal from the lowest structure that a search found, with ligands from within 5 Å. What stays behind was only relaxed, so a value is an upper bound, and can jump by several eV between members with the atom that was within reach and how well its hole heals. All the methods share those structures, so their agreement doesn't make such a jump a trend in etching. None has been checked against a measurement. RPBE, rev-vdW-DF2 and HSE06 are single points on the r²SCAN+rVV10 structures and lattice, and of those only rev-vdW-DF2 has dispersion. The cell keeps the untreated lattice, so a modified layer can be strained. Energies have no zero-point, thermal or spin–orbit terms, and none is a barrier."], "members": [{"member": "0.9 per nm²", "note": "Bonds cut: 2 Al–O and 1 Al–F. It had 2 of its 3 ligands, and took 1 from other atoms.", "r²SCAN+rVV10": 4.16, "RPBE": 3.15, "rev-vdW-DF2": 3.83, "HSE06": 3.64}, {"member": "1.8 per nm²", "note": "Bonds cut: 2 Al–O and 2 Al–F. It had 2 of its 3 ligands, and took 1 from other atoms.", "r²SCAN+rVV10": 3.27, "RPBE": 1.97, "rev-vdW-DF2": 2.83, "HSE06": 2.62}, {"member": "3.6 per nm²", "note": "Bonds cut: 1 Al–O and 3 Al–F. It had 3 of its 3 ligands already.", "r²SCAN+rVV10": 3.75, "RPBE": 2.28, "rev-vdW-DF2": 3.19, "HSE06": 3.11}, {"member": "5.4 per nm²", "note": "Bonds cut: 1 Al–O and 3 Al–F. It had 3 of its 3 ligands already.", "r²SCAN+rVV10": 3.89, "RPBE": 2.42, "rev-vdW-DF2": 3.34, "HSE06": 3.22}, {"member": "7.2 per nm²", "note": "Bonds cut: 2 Al–F. It had 3 of its 3 ligands already.", "r²SCAN+rVV10": 2.68, "RPBE": 1.63, "rev-vdW-DF2": 2.31, "HSE06": 2.2}], "agreement": {"margin": 0.03, "all methods": {"on_each_member's_sign": {"agree": 5, "disagree": 0}, "on_each_pair's_order": {"agree": 10, "disagree": 0}}, "RPBE against r²SCAN+rVV10": {"on_each_member's_sign": {"agree": 5, "disagree": 0}, "on_each_pair's_order": {"agree": 10, "disagree": 0}, "mean_difference": -1.26, "mean_absolute_difference_as_percent_of_the_mean_size": 35.5, "mean_absolute_difference_in_changes_between_members_as_percent_of_their_mean_size": 37.4}, "rev-vdW-DF2 against r²SCAN+rVV10": {"on_each_member's_sign": {"agree": 5, "disagree": 0}, "on_each_pair's_order": {"agree": 10, "disagree": 0}, "mean_difference": -0.45, "mean_absolute_difference_as_percent_of_the_mean_size": 12.7, "mean_absolute_difference_in_changes_between_members_as_percent_of_their_mean_size": 17.9}, "HSE06 against r²SCAN+rVV10": {"on_each_member's_sign": {"agree": 5, "disagree": 0}, "on_each_pair's_order": {"agree": 10, "disagree": 0}, "mean_difference": -0.592, "mean_absolute_difference_as_percent_of_the_mean_size": 16.7, "mean_absolute_difference_in_changes_between_members_as_percent_of_their_mean_size": 14.2}}}, {"quantity": "the energy to take off H₂O(g), in eV", "methods_and_checks": ["r²SCAN+rVV10. Each value is one local removal from the lowest structure that a search found, with ligands from within 5 Å. What stays behind was only relaxed, so a value is an upper bound, and can jump by several eV between members with the atom that was within reach and how well its hole heals. All the methods share those structures, so their agreement doesn't make such a jump a trend in etching. None has been checked against a measurement. RPBE, rev-vdW-DF2 and HSE06 are single points on the r²SCAN+rVV10 structures and lattice, and of those only rev-vdW-DF2 has dispersion. The cell keeps the untreated lattice, so a modified layer can be strained. Energies have no zero-point, thermal or spin–orbit terms, and none is a barrier."], "members": [{"member": "1.8 per nm²", "note": "Bonds cut: 1 Al–O. It had 2 of its 2 ligands already.", "r²SCAN+rVV10": 1.71, "RPBE": 0.95, "rev-vdW-DF2": 1.53, "HSE06": 1.38}, {"member": "3.6 per nm²", "note": "Bonds cut: 2 Al–O and 1 O–H. It had 1 of its 2 ligands, and took 1 from other atoms.", "r²SCAN+rVV10": 1.8, "RPBE": 0.89, "rev-vdW-DF2": 1.56, "HSE06": 1.45}, {"member": "5.4 per nm²", "note": "Bonds cut: 1 Al–O. It had 2 of its 2 ligands already.", "r²SCAN+rVV10": 1.29, "RPBE": 0.71, "rev-vdW-DF2": 1.13, "HSE06": 1.03}, {"member": "7.2 per nm²", "note": "Bonds cut: 1 Al–O. It had 2 of its 2 ligands already. With the rest in its lowest known form it would be 1.25 eV in r²SCAN+rVV10.", "r²SCAN+rVV10": 1.47, "RPBE": 0.63, "rev-vdW-DF2": 1.26, "HSE06": 1.1}], "agreement": {"margin": 0.03, "all methods": {"on_each_member's_sign": {"agree": 4, "disagree": 0}, "on_each_pair's_order": {"agree": 4, "disagree": 2}}, "RPBE against r²SCAN+rVV10": {"on_each_member's_sign": {"agree": 4, "disagree": 0}, "on_each_pair's_order": {"agree": 4, "disagree": 2}, "mean_difference": -0.772, "mean_absolute_difference_as_percent_of_the_mean_size": 49.3, "mean_absolute_difference_in_changes_between_members_as_percent_of_their_mean_size": 60.5}, "rev-vdW-DF2 against r²SCAN+rVV10": {"on_each_member's_sign": {"agree": 4, "disagree": 0}, "on_each_pair's_order": {"agree": 5, "disagree": 0, "too_close_to_tell": 1}, "mean_difference": -0.198, "mean_absolute_difference_as_percent_of_the_mean_size": 12.6, "mean_absolute_difference_in_changes_between_members_as_percent_of_their_mean_size": 15.3}, "HSE06 against r²SCAN+rVV10": {"on_each_member's_sign": {"agree": 4, "disagree": 0}, "on_each_pair's_order": {"agree": 6, "disagree": 0}, "mean_difference": -0.328, "mean_absolute_difference_as_percent_of_the_mean_size": 20.9, "mean_absolute_difference_in_changes_between_members_as_percent_of_their_mean_size": 19.8}}}]}